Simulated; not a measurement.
{"formula": "RbMgAsS3", "space_group": "P2_1/m", "property": "band gap", "method": {"name": "HSE06, without phonons or spin–orbit coupling, but for the values that name the coupling", "program": "dft", "known_error": "In our tests on 150 semiconductors to which it gave 1 to 4 eV, HSE06 missed the measured gap by 0.3 eV on average, and was up to about 1 eV too narrow in ionic ones."}, "notes": ["HSE06's band edges were sought on its k-mesh, at points where the ground state's bands lie at or near their edges, and where its own levels pointed to a narrower gap. So a place that symmetry doesn't fix is usually taken from those bands, and is only rough.", "Coordinates of k are in the reciprocal axes of the conventional cell."], "values": {"band_gap_eV": 2.0, "gap_type": "indirect", "valence_top_at": "near k = (0, 0.22, 0.09)", "conduction_bottom_at": "zone-boundary point k = (0.5, 0, 0)", "least_direct_gap_eV": 2.42, "least_direct_gap_at": "zone-boundary point k = (0.5, 0, 0)", "band_gap_with_spin_orbit_eV": 1.99}, "structure": {"cell": {"a": 8.766, "b": 3.918, "c": 9.73, "beta": 109.34}, "sites": [["Rb", "2e", 0.2128, 0.25, 0.2436], ["As", "2e", 0.6639, 0.25, 0.1086], ["Mg", "2e", 0.1041, 0.25, 0.6151], ["S", "2e", 0.1419, 0.25, 0.8784], ["S", "2e", 0.5453, 0.25, 0.867], ["S", "2e", 0.807, 0.25, 0.4809]], "relaxed_in": "r²SCAN+rVV10", "starting_structure": "a guess, made by putting other elements into a known structure and scaling its cell"}, "ground_state": {"method": "r²SCAN+rVV10", "program": "dft", "energy_above_hull_meV_per_atom": 114, "band_gap_eV": 1.54, "magnetic_order": "none"}, "notes_on_the_results": {"notes": ["The gap with spin–orbit coupling is HSE06's, less the 0.01 eV that the coupling takes from the gap in r²SCAN on this structure."]}, "run_times": {"this_property": ["HSE06 single point with band energies (12 atoms, 48 k-points, bands at 5 k-points): 60 s on 16 vCPUs (Intel Xeon).", "r²SCAN single point, 2 runs (12 atoms): 9 s (36 k-points) and 19 s (120 k-points) on 4 vCPUs (Intel Xeon).", "r²SCAN single point with band energies (12 atoms, 36 k-points, bands at 87 k-points): 13 s on 16 vCPUs (Intel Xeon).", "r²SCAN single point with band energies, 3 runs (12 atoms, 36 k-points): from 13 s (bands at 45 k-points) to 23 s (bands at 25 k-points) on 4 vCPUs (Intel Xeon), summing to 50 s.", "r²SCAN+SOC single point with band energies (12 atoms, 36 k-points, with a search for the band edges over many further k-points): 18 s on 16 vCPUs (Intel Xeon).", "Together these used 29 vCPU-minutes.", "Of these, the runs added for a study of the band edges with spin–orbit coupling (methods run: r²SCAN, r²SCAN+SOC) used 13 vCPU-minutes.", "A calculation may also rest on runs that weren't added for it."]}}